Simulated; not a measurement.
{"series": "Thermal ALD from Ni(CO)4 and Si2H6", "what_changes": "the film or its face", "about": "These values are gathered from the members' own records, and the series may have further members that aren't given here. A pair of members is compared in the methods that have both. The methods disagree on it if two put it in opposite orders, each by more than any stated margin, and it's otherwise too close to tell if one is within that margin. Signs are counted likewise. A percentage is null where the mean size is within the margin. Agreement between methods doesn't show that they're right.", "quantities": [{"quantity": "the lowest temperature at which the film grows, limited or not, in K", "methods_and_checks": ["Our own mean-field simulations of thermal ALD on one face of the film, every 25 °C from 50 to 650 °C, with rate constants from plane-wave DFT: rev-vdW-DF2's structures and vibrations, and each functional's single points. Doses are 10 Pa of the precursor for 2 s and 100 Pa of each co-reactant for 10 s. optB88-vdW is close kin to rev-vdW-DF2, and RPBE has no dispersion, which can give a molecule a false barrier to landing. The model has only the film's own surface and buries free carbon only where a quantity says so, so it can miss the decomposition that ends a real window. It assumes that by-products never return, so that an uphill cycle can run, that a dose of Si or B limits itself, and that just one layer of a compound film can react in a cycle, and mixes freely. It also assumes that H and a co-reactant's own species don't crowd the precursor's, though in DFT's layers they do. Many windows rest on that, so a note gives rev-vdW-DF2's value with shared crowding where it differs. Each cycle has its own list of steps, whose choice can change a carbon-bearing precursor's growth hundreds of times, and decide whether there is any. A full layer can jam, since a step's products need their whole size in it, which can give a false lack of growth. Growth can be very sensitive to those sizes: making one residue 7% smaller cut one cycle's a hundredfold, and giving fragments that differ only in H their own sizes, in place of one, moved some onsets by over 200 K, in several functionals alike. Growth counts as the film's where it's near its composition, the precursor doesn't go on depositing with its residues, and no one foreign solid stays favoured, with over one atom a nm² of its foreign elements on the face, through all the doses (in unlimited growth, the precursor's) of the last cycle, or of most of the last ones where they swing. One usually is after some dose, so a real film may be impure. Growth doesn't count as self-limited where a longer dose of the precursor, or of a co-reactant with Al or Zn, was found to raise the deposit steeply, to several layers. All four functionals put every checked deposition from a halide, a carbonyl or RuO4 too far uphill, by about half of its enthalpy's mean size, so a lack of growth, or etching, may be false even where they agree. This model missed our pass mark against published processes (70% of each outcome right, and temperatures within 50 K, better than guessing their median and 75% in order). So did an earlier version, whose cases guided its changes. It ran at its own doses, on flat faces, and is fitted to no case, but wasn't built blind to any. Growth counted, self-limited or not, at any temperature that the paper tried, unless one foreign solid stayed favoured. The figures are rev-vdW-DF2's. Its new cases are too few for a pass. Of 6 processes that grew the metal, it grew it in 3, but all of those are just old cases with one more dose. In 6 that grew an oxide or a nitride, it grew no metal, but nothing else either. For 7 precursors, its temperatures of decomposition were a mean 219 K from the published ones (42% of the absolute temperature; +162 K with its sign), or 120 K (23%; +40 K) if their carbon can become graphite, against 85 K for guessing their median. Many of the published ones are only upper bounds, and one is disputed. On the old cases, which are no test of the changes, it grew the metal in 19 of the 24 that did (RPBE in 4, and rev-vdW-DF2 in 2 if every adsorbate crowds every other), and wrongly in 3 of the 11 that didn't. It was off by 78 K (16%; +58 K) in 18 lowest reported temperatures of growth, against 47 K for guessing, and by 267 K (50%; +255 K) in 8 of decomposition, or 126 K (24%; +37 K) with graphite, against 86 K. Temperatures outside 50 to 650 °C count as those ends, and without graphite 9 of the 15 precursors didn't decompose below 650 °C. Most of the processes that grew the metal burn the ligands of Ru, Rh or Ir, and none confirms the model's growth from a chloride, or of a silicide or an aluminide. The model also missed our pass mark on published processes for Co, Cu, Ni, Pt, W and four nitrides, with no silicide or aluminide among them. They were listed beforehand, but the model was then changed after runs on closely related cycles, and a few weren't calculated. In rev-vdW-DF2 it grew the metal in 13 of 15 that did (7 if every adsorbate crowds every other, and 4 in RPBE), though two of those were only a Cu precursor's own decomposition. The count stayed at 13 until more of nitrogen's steps were added, which made it 14, but that came after these results had been seen, so the gain is no test. It grew the metal in just 2 of 12 more that had been set aside as poorer tests. It grew a conducting nitride in 2 of 10 that did, and only from 450 °C. Of 28 that gave an oxide, another nitride or nothing, it wrongly grew the conductor in 11 (4 with that crowding), and nothing in 14. With O₂ or O₃ as the only co-reactant, all 12 processes of Co, Cu, Ni and W really gave oxides, but it gave the metal in 7. It was off by a mean 122 K (23% of the absolute temperature; +89 K with its sign) in 11 lowest reported temperatures of growth, most of all on the nitrides, against 79 K for guessing their median. In 11 temperatures of decomposition, many only bounds and none on Cu or Ni, it was off by 264 K (51%; +264 K), or 135 K (26%; +84 K) with graphite, against 66 K. Those figures count as 650 °C the 2 that didn't grow below that, and the 7 that didn't decompose (1 with graphite)."], "members": [{"member": "NiSi(010)", "note": "None up to 923 K in rev-vdW-DF2, r²SCAN+rVV10, optB88-vdW and RPBE. With shared crowding, 323 K. The cycles already deposit from 323 K in r²SCAN+rVV10 (solid SiO2) and 323 K in optB88-vdW (solid SiO2), and only the favouring of that solid keeps this from counting. How much of it would form wasn't calculated. Any metal from the precursor by itself grows at this compound face's rates, though it would soon cover the face, so such growth may be false. The precursor's carbon has no sink in the model's main runs, so any that stays shuts the face, and limits the growth by assumption. A lack of deposition by the precursor alone, or a window's upper end, is therefore no sign that it's stable. In the other limit, if its carbon can also become graphite with no barrier, which may be too easy, the precursor alone first goes on depositing at 50 °C in rev-vdW-DF2. Only bare C atoms and chains become graphite, so any other fragments can jam the face, and delay that by over 100 K. In rev-vdW-DF2 at 50 to 175 °C a dose converts or removes nearly all of the main solid in the one layer within reach, so with a deeper reach it might go on. Near or below the simulated amounts of Ni* and O*, DFT's layers rebuild the face or react, so their saturation is unsure, and a real face may go on reacting."}, {"member": "NiSi(111)", "note": "None up to 923 K in rev-vdW-DF2, r²SCAN+rVV10, optB88-vdW and RPBE. Any metal from the precursor by itself grows at this compound face's rates, though it would soon cover the face, so such growth may be false. The precursor's carbon has no sink in the model's main runs, so any that stays shuts the face, and limits the growth by assumption. A lack of deposition by the precursor alone, or a window's upper end, is therefore no sign that it's stable. In the other limit, if its carbon can also become graphite with no barrier, which may be too easy, the precursor alone first goes on depositing at 250 °C in rev-vdW-DF2. Only bare C atoms and chains become graphite, so any other fragments can jam the face, and delay that by over 100 K. Growth counts as self-limited at 250 °C in rev-vdW-DF2, but may not be saturated, since at up to 100 K less the deposit rises steeply with a longer dose. In rev-vdW-DF2 at 275 to 400 °C a dose converts or removes nearly all of the main solid in the one layer within reach, so with a deeper reach it might go on."}, {"member": "NiSi₂(111)", "note": "None up to 923 K in RPBE. With shared crowding, none. The cycles already deposit from 448 K in rev-vdW-DF2 (solid SiO2), 473 K in r²SCAN+rVV10 (solid SiO2) and 423 K in optB88-vdW (solid SiO2), and only the favouring of that solid keeps this from counting. How much of it would form wasn't calculated. Any metal from the precursor by itself grows at this compound face's rates, though it would soon cover the face, so such growth may be false. At 225 °C in rev-vdW-DF2 the deposit rises in step with the precursor's dose, though the precursor alone deposits almost nothing. That run has only the shared steps, and may crowd the precursor's own O, N or Si differently, so either result may be false. The precursor's carbon has no sink in the model's main runs, so any that stays shuts the face, and limits the growth by assumption. A lack of deposition by the precursor alone, or a window's upper end, is therefore no sign that it's stable. In the other limit, if its carbon can also become graphite with no barrier, which may be too easy, the precursor alone first goes on depositing at 275 °C in rev-vdW-DF2. Only bare C atoms and chains become graphite, so any other fragments can jam the face, and delay that by over 100 K.", "rev-vdW-DF2": 473.0, "r²SCAN+rVV10": 523.0, "optB88-vdW": 448.0}, {"member": "δ-Ni₂Si(100)", "note": "None up to 923 K in r²SCAN+rVV10 and optB88-vdW. Perhaps lower in rev-vdW-DF2 and RPBE. With shared crowding, 423 K. The cycles already deposit from 398 K in r²SCAN+rVV10 (solid SiO2) and 348 K in optB88-vdW (solid SiO2), and only the favouring of that solid keeps this from counting. How much of it would form wasn't calculated. Any metal from the precursor by itself grows at this compound face's rates, though it would soon cover the face, so such growth may be false. The precursor's carbon has no sink in the model's main runs, so any that stays shuts the face, and limits the growth by assumption. A lack of deposition by the precursor alone, or a window's upper end, is therefore no sign that it's stable. In the other limit, if its carbon can also become graphite with no barrier, which may be too easy, the precursor alone first goes on depositing at 50 °C in rev-vdW-DF2. Only bare C atoms and chains become graphite, so any other fragments can jam the face, and delay that by over 100 K. Near or below the simulated amounts of Si*, DFT's layers rebuild the face or react, so their saturation is unsure, and a real face may go on reacting.", "rev-vdW-DF2": 323.0, "RPBE": 323.0}]}, {"quantity": "the lowest temperature at which the precursor by itself goes on depositing its metal, or a carbide, nitride, oxide or phosphide of it, in K", "methods_and_checks": ["Our own mean-field simulations of thermal ALD on one face of the film, every 25 °C from 50 to 650 °C, with rate constants from plane-wave DFT: rev-vdW-DF2's structures and vibrations, and each functional's single points. Doses are 10 Pa of the precursor for 2 s and 100 Pa of each co-reactant for 10 s. optB88-vdW is close kin to rev-vdW-DF2, and RPBE has no dispersion, which can give a molecule a false barrier to landing. The model has only the film's own surface and buries free carbon only where a quantity says so, so it can miss the decomposition that ends a real window. It assumes that by-products never return, so that an uphill cycle can run, that a dose of Si or B limits itself, and that just one layer of a compound film can react in a cycle, and mixes freely. It also assumes that H and a co-reactant's own species don't crowd the precursor's, though in DFT's layers they do. Many windows rest on that, so a note gives rev-vdW-DF2's value with shared crowding where it differs. Each cycle has its own list of steps, whose choice can change a carbon-bearing precursor's growth hundreds of times, and decide whether there is any. A full layer can jam, since a step's products need their whole size in it, which can give a false lack of growth. Growth can be very sensitive to those sizes: making one residue 7% smaller cut one cycle's a hundredfold, and giving fragments that differ only in H their own sizes, in place of one, moved some onsets by over 200 K, in several functionals alike. Growth counts as the film's where it's near its composition, the precursor doesn't go on depositing with its residues, and no one foreign solid stays favoured, with over one atom a nm² of its foreign elements on the face, through all the doses (in unlimited growth, the precursor's) of the last cycle, or of most of the last ones where they swing. One usually is after some dose, so a real film may be impure. Growth doesn't count as self-limited where a longer dose of the precursor, or of a co-reactant with Al or Zn, was found to raise the deposit steeply, to several layers. All four functionals put every checked deposition from a halide, a carbonyl or RuO4 too far uphill, by about half of its enthalpy's mean size, so a lack of growth, or etching, may be false even where they agree. This model missed our pass mark against published processes (70% of each outcome right, and temperatures within 50 K, better than guessing their median and 75% in order). So did an earlier version, whose cases guided its changes. It ran at its own doses, on flat faces, and is fitted to no case, but wasn't built blind to any. Growth counted, self-limited or not, at any temperature that the paper tried, unless one foreign solid stayed favoured. The figures are rev-vdW-DF2's. Its new cases are too few for a pass. Of 6 processes that grew the metal, it grew it in 3, but all of those are just old cases with one more dose. In 6 that grew an oxide or a nitride, it grew no metal, but nothing else either. For 7 precursors, its temperatures of decomposition were a mean 219 K from the published ones (42% of the absolute temperature; +162 K with its sign), or 120 K (23%; +40 K) if their carbon can become graphite, against 85 K for guessing their median. Many of the published ones are only upper bounds, and one is disputed. On the old cases, which are no test of the changes, it grew the metal in 19 of the 24 that did (RPBE in 4, and rev-vdW-DF2 in 2 if every adsorbate crowds every other), and wrongly in 3 of the 11 that didn't. It was off by 78 K (16%; +58 K) in 18 lowest reported temperatures of growth, against 47 K for guessing, and by 267 K (50%; +255 K) in 8 of decomposition, or 126 K (24%; +37 K) with graphite, against 86 K. Temperatures outside 50 to 650 °C count as those ends, and without graphite 9 of the 15 precursors didn't decompose below 650 °C. Most of the processes that grew the metal burn the ligands of Ru, Rh or Ir, and none confirms the model's growth from a chloride, or of a silicide or an aluminide. The model also missed our pass mark on published processes for Co, Cu, Ni, Pt, W and four nitrides, with no silicide or aluminide among them. They were listed beforehand, but the model was then changed after runs on closely related cycles, and a few weren't calculated. In rev-vdW-DF2 it grew the metal in 13 of 15 that did (7 if every adsorbate crowds every other, and 4 in RPBE), though two of those were only a Cu precursor's own decomposition. The count stayed at 13 until more of nitrogen's steps were added, which made it 14, but that came after these results had been seen, so the gain is no test. It grew the metal in just 2 of 12 more that had been set aside as poorer tests. It grew a conducting nitride in 2 of 10 that did, and only from 450 °C. Of 28 that gave an oxide, another nitride or nothing, it wrongly grew the conductor in 11 (4 with that crowding), and nothing in 14. With O₂ or O₃ as the only co-reactant, all 12 processes of Co, Cu, Ni and W really gave oxides, but it gave the metal in 7. It was off by a mean 122 K (23% of the absolute temperature; +89 K with its sign) in 11 lowest reported temperatures of growth, most of all on the nitrides, against 79 K for guessing their median. In 11 temperatures of decomposition, many only bounds and none on Cu or Ni, it was off by 264 K (51%; +264 K), or 135 K (26%; +84 K) with graphite, against 66 K. Those figures count as 650 °C the 2 that didn't grow below that, and the 7 that didn't decompose (1 with graphite)."], "members": [{"member": "NiSi(010)", "note": "Perhaps lower in rev-vdW-DF2 and optB88-vdW. Any metal from the precursor by itself grows at this compound face's rates, though it would soon cover the face, so such growth may be false. The precursor's carbon has no sink in the model's main runs, so any that stays shuts the face, and limits the growth by assumption. A lack of deposition by the precursor alone, or a window's upper end, is therefore no sign that it's stable. In the other limit, if its carbon can also become graphite with no barrier, which may be too easy, the precursor alone first goes on depositing at 50 °C in rev-vdW-DF2. Only bare C atoms and chains become graphite, so any other fragments can jam the face, and delay that by over 100 K. Near or below the simulated amounts of Ni* and O*, DFT's layers rebuild the face or react, so their saturation is unsure, and a real face may go on reacting.", "rev-vdW-DF2": 323.0, "r²SCAN+rVV10": 348.0, "optB88-vdW": 323.0, "RPBE": 598.0}, {"member": "NiSi(111)", "note": "No temperature can be given in RPBE. Any metal from the precursor by itself grows at this compound face's rates, though it would soon cover the face, so such growth may be false. The precursor's carbon has no sink in the model's main runs, so any that stays shuts the face, and limits the growth by assumption. A lack of deposition by the precursor alone, or a window's upper end, is therefore no sign that it's stable. In the other limit, if its carbon can also become graphite with no barrier, which may be too easy, the precursor alone first goes on depositing at 250 °C in rev-vdW-DF2. Only bare C atoms and chains become graphite, so any other fragments can jam the face, and delay that by over 100 K.", "rev-vdW-DF2": 523.0, "r²SCAN+rVV10": 548.0, "optB88-vdW": 548.0}, {"member": "NiSi₂(111)", "note": "No temperature can be given in RPBE. With shared crowding, none. Any metal from the precursor by itself grows at this compound face's rates, though it would soon cover the face, so such growth may be false. At 225 °C in rev-vdW-DF2 the deposit rises in step with the precursor's dose, though the precursor alone deposits almost nothing. That run has only the shared steps, and may crowd the precursor's own O, N or Si differently, so either result may be false. The precursor's carbon has no sink in the model's main runs, so any that stays shuts the face, and limits the growth by assumption. A lack of deposition by the precursor alone, or a window's upper end, is therefore no sign that it's stable. In the other limit, if its carbon can also become graphite with no barrier, which may be too easy, the precursor alone first goes on depositing at 275 °C in rev-vdW-DF2. Only bare C atoms and chains become graphite, so any other fragments can jam the face, and delay that by over 100 K.", "rev-vdW-DF2": 548.0, "r²SCAN+rVV10": 548.0, "optB88-vdW": 498.0}, {"member": "δ-Ni₂Si(100)", "note": "Perhaps lower in rev-vdW-DF2, r²SCAN+rVV10, optB88-vdW and RPBE. Any metal from the precursor by itself grows at this compound face's rates, though it would soon cover the face, so such growth may be false. The precursor's carbon has no sink in the model's main runs, so any that stays shuts the face, and limits the growth by assumption. A lack of deposition by the precursor alone, or a window's upper end, is therefore no sign that it's stable. In the other limit, if its carbon can also become graphite with no barrier, which may be too easy, the precursor alone first goes on depositing at 50 °C in rev-vdW-DF2. Only bare C atoms and chains become graphite, so any other fragments can jam the face, and delay that by over 100 K.", "rev-vdW-DF2": 323.0, "r²SCAN+rVV10": 323.0, "optB88-vdW": 323.0, "RPBE": 323.0}], "agreement": {"margin": 25.0, "all methods but RPBE": {"on_each_member's_sign": {"agree": 4, "disagree": 0}, "on_each_pair's_order": {"agree": 4, "disagree": 0, "too_close_to_tell": 2}}, "all methods": {"on_each_member's_sign": {"agree": 4, "disagree": 0}, "on_each_pair's_order": {"agree": 4, "disagree": 0, "too_close_to_tell": 2}}, "r²SCAN+rVV10 against rev-vdW-DF2": {"on_each_member's_sign": {"agree": 4, "disagree": 0}, "on_each_pair's_order": {"agree": 4, "disagree": 0, "too_close_to_tell": 2}, "mean_difference": 12.5, "mean_absolute_difference_as_percent_of_the_mean_size": 2.9, "mean_absolute_difference_in_changes_between_members_as_percent_of_their_mean_size": 11.4}, "optB88-vdW against rev-vdW-DF2": {"on_each_member's_sign": {"agree": 4, "disagree": 0}, "on_each_pair's_order": {"agree": 4, "disagree": 0, "too_close_to_tell": 2}, "mean_difference": -6.25, "mean_absolute_difference_as_percent_of_the_mean_size": 4.4, "mean_absolute_difference_in_changes_between_members_as_percent_of_their_mean_size": 25.7}, "RPBE against rev-vdW-DF2": {"on_each_member's_sign": {"agree": 2, "disagree": 0}, "on_each_pair's_order": {"agree": 0, "disagree": 0, "too_close_to_tell": 1}, "mean_difference": 138.0, "mean_absolute_difference_as_percent_of_the_mean_size": 42.6, "mean_absolute_difference_in_changes_between_members_as_percent_of_their_mean_size": null}}}, {"quantity": "the lowest temperature at which the precursor by itself goes on depositing if its carbon can also become graphite with no barrier, in K", "methods_and_checks": ["Our own mean-field simulations of thermal ALD on one face of the film, every 25 °C from 50 to 650 °C, with rate constants from plane-wave DFT: rev-vdW-DF2's structures and vibrations, and each functional's single points. Doses are 10 Pa of the precursor for 2 s and 100 Pa of each co-reactant for 10 s. optB88-vdW is close kin to rev-vdW-DF2, and RPBE has no dispersion, which can give a molecule a false barrier to landing. The model has only the film's own surface and buries free carbon only where a quantity says so, so it can miss the decomposition that ends a real window. It assumes that by-products never return, so that an uphill cycle can run, that a dose of Si or B limits itself, and that just one layer of a compound film can react in a cycle, and mixes freely. It also assumes that H and a co-reactant's own species don't crowd the precursor's, though in DFT's layers they do. Many windows rest on that, so a note gives rev-vdW-DF2's value with shared crowding where it differs. Each cycle has its own list of steps, whose choice can change a carbon-bearing precursor's growth hundreds of times, and decide whether there is any. A full layer can jam, since a step's products need their whole size in it, which can give a false lack of growth. Growth can be very sensitive to those sizes: making one residue 7% smaller cut one cycle's a hundredfold, and giving fragments that differ only in H their own sizes, in place of one, moved some onsets by over 200 K, in several functionals alike. Growth counts as the film's where it's near its composition, the precursor doesn't go on depositing with its residues, and no one foreign solid stays favoured, with over one atom a nm² of its foreign elements on the face, through all the doses (in unlimited growth, the precursor's) of the last cycle, or of most of the last ones where they swing. One usually is after some dose, so a real film may be impure. Growth doesn't count as self-limited where a longer dose of the precursor, or of a co-reactant with Al or Zn, was found to raise the deposit steeply, to several layers. All four functionals put every checked deposition from a halide, a carbonyl or RuO4 too far uphill, by about half of its enthalpy's mean size, so a lack of growth, or etching, may be false even where they agree. This model missed our pass mark against published processes (70% of each outcome right, and temperatures within 50 K, better than guessing their median and 75% in order). So did an earlier version, whose cases guided its changes. It ran at its own doses, on flat faces, and is fitted to no case, but wasn't built blind to any. Growth counted, self-limited or not, at any temperature that the paper tried, unless one foreign solid stayed favoured. The figures are rev-vdW-DF2's. Its new cases are too few for a pass. Of 6 processes that grew the metal, it grew it in 3, but all of those are just old cases with one more dose. In 6 that grew an oxide or a nitride, it grew no metal, but nothing else either. For 7 precursors, its temperatures of decomposition were a mean 219 K from the published ones (42% of the absolute temperature; +162 K with its sign), or 120 K (23%; +40 K) if their carbon can become graphite, against 85 K for guessing their median. Many of the published ones are only upper bounds, and one is disputed. On the old cases, which are no test of the changes, it grew the metal in 19 of the 24 that did (RPBE in 4, and rev-vdW-DF2 in 2 if every adsorbate crowds every other), and wrongly in 3 of the 11 that didn't. It was off by 78 K (16%; +58 K) in 18 lowest reported temperatures of growth, against 47 K for guessing, and by 267 K (50%; +255 K) in 8 of decomposition, or 126 K (24%; +37 K) with graphite, against 86 K. Temperatures outside 50 to 650 °C count as those ends, and without graphite 9 of the 15 precursors didn't decompose below 650 °C. Most of the processes that grew the metal burn the ligands of Ru, Rh or Ir, and none confirms the model's growth from a chloride, or of a silicide or an aluminide. The model also missed our pass mark on published processes for Co, Cu, Ni, Pt, W and four nitrides, with no silicide or aluminide among them. They were listed beforehand, but the model was then changed after runs on closely related cycles, and a few weren't calculated. In rev-vdW-DF2 it grew the metal in 13 of 15 that did (7 if every adsorbate crowds every other, and 4 in RPBE), though two of those were only a Cu precursor's own decomposition. The count stayed at 13 until more of nitrogen's steps were added, which made it 14, but that came after these results had been seen, so the gain is no test. It grew the metal in just 2 of 12 more that had been set aside as poorer tests. It grew a conducting nitride in 2 of 10 that did, and only from 450 °C. Of 28 that gave an oxide, another nitride or nothing, it wrongly grew the conductor in 11 (4 with that crowding), and nothing in 14. With O₂ or O₃ as the only co-reactant, all 12 processes of Co, Cu, Ni and W really gave oxides, but it gave the metal in 7. It was off by a mean 122 K (23% of the absolute temperature; +89 K with its sign) in 11 lowest reported temperatures of growth, most of all on the nitrides, against 79 K for guessing their median. In 11 temperatures of decomposition, many only bounds and none on Cu or Ni, it was off by 264 K (51%; +264 K), or 135 K (26%; +84 K) with graphite, against 66 K. Those figures count as 650 °C the 2 that didn't grow below that, and the 7 that didn't decompose (1 with graphite)."], "members": [{"member": "NiSi(010)", "note": "Perhaps lower in rev-vdW-DF2 and optB88-vdW. Any metal from the precursor by itself grows at this compound face's rates, though it would soon cover the face, so such growth may be false. The precursor's carbon has no sink in the model's main runs, so any that stays shuts the face, and limits the growth by assumption. A lack of deposition by the precursor alone, or a window's upper end, is therefore no sign that it's stable. In the other limit, if its carbon can also become graphite with no barrier, which may be too easy, the precursor alone first goes on depositing at 50 °C in rev-vdW-DF2. Only bare C atoms and chains become graphite, so any other fragments can jam the face, and delay that by over 100 K. Near or below the simulated amounts of Ni* and O*, DFT's layers rebuild the face or react, so their saturation is unsure, and a real face may go on reacting.", "rev-vdW-DF2": 323.0, "r²SCAN+rVV10": 348.0, "optB88-vdW": 323.0, "RPBE": 598.0}, {"member": "NiSi(111)", "note": "No temperature can be given in RPBE. Any metal from the precursor by itself grows at this compound face's rates, though it would soon cover the face, so such growth may be false. The precursor's carbon has no sink in the model's main runs, so any that stays shuts the face, and limits the growth by assumption. A lack of deposition by the precursor alone, or a window's upper end, is therefore no sign that it's stable. In the other limit, if its carbon can also become graphite with no barrier, which may be too easy, the precursor alone first goes on depositing at 250 °C in rev-vdW-DF2. Only bare C atoms and chains become graphite, so any other fragments can jam the face, and delay that by over 100 K.", "rev-vdW-DF2": 523.0, "r²SCAN+rVV10": 548.0, "optB88-vdW": 548.0}, {"member": "NiSi₂(111)", "note": "No temperature can be given in RPBE. With shared crowding, none. Any metal from the precursor by itself grows at this compound face's rates, though it would soon cover the face, so such growth may be false. At 225 °C in rev-vdW-DF2 the deposit rises in step with the precursor's dose, though the precursor alone deposits almost nothing. That run has only the shared steps, and may crowd the precursor's own O, N or Si differently, so either result may be false. The precursor's carbon has no sink in the model's main runs, so any that stays shuts the face, and limits the growth by assumption. A lack of deposition by the precursor alone, or a window's upper end, is therefore no sign that it's stable. In the other limit, if its carbon can also become graphite with no barrier, which may be too easy, the precursor alone first goes on depositing at 275 °C in rev-vdW-DF2. Only bare C atoms and chains become graphite, so any other fragments can jam the face, and delay that by over 100 K.", "rev-vdW-DF2": 548.0, "r²SCAN+rVV10": 548.0, "optB88-vdW": 498.0}, {"member": "δ-Ni₂Si(100)", "note": "Perhaps lower in rev-vdW-DF2, r²SCAN+rVV10, optB88-vdW and RPBE. Any metal from the precursor by itself grows at this compound face's rates, though it would soon cover the face, so such growth may be false. The precursor's carbon has no sink in the model's main runs, so any that stays shuts the face, and limits the growth by assumption. A lack of deposition by the precursor alone, or a window's upper end, is therefore no sign that it's stable. In the other limit, if its carbon can also become graphite with no barrier, which may be too easy, the precursor alone first goes on depositing at 50 °C in rev-vdW-DF2. Only bare C atoms and chains become graphite, so any other fragments can jam the face, and delay that by over 100 K.", "rev-vdW-DF2": 323.0, "r²SCAN+rVV10": 323.0, "optB88-vdW": 323.0, "RPBE": 323.0}], "agreement": {"margin": 25.0, "all methods but RPBE": {"on_each_member's_sign": {"agree": 4, "disagree": 0}, "on_each_pair's_order": {"agree": 4, "disagree": 0, "too_close_to_tell": 2}}, "all methods": {"on_each_member's_sign": {"agree": 4, "disagree": 0}, "on_each_pair's_order": {"agree": 4, "disagree": 0, "too_close_to_tell": 2}}, "r²SCAN+rVV10 against rev-vdW-DF2": {"on_each_member's_sign": {"agree": 4, "disagree": 0}, "on_each_pair's_order": {"agree": 4, "disagree": 0, "too_close_to_tell": 2}, "mean_difference": 12.5, "mean_absolute_difference_as_percent_of_the_mean_size": 2.9, "mean_absolute_difference_in_changes_between_members_as_percent_of_their_mean_size": 11.4}, "optB88-vdW against rev-vdW-DF2": {"on_each_member's_sign": {"agree": 4, "disagree": 0}, "on_each_pair's_order": {"agree": 4, "disagree": 0, "too_close_to_tell": 2}, "mean_difference": -6.25, "mean_absolute_difference_as_percent_of_the_mean_size": 4.4, "mean_absolute_difference_in_changes_between_members_as_percent_of_their_mean_size": 25.7}, "RPBE against rev-vdW-DF2": {"on_each_member's_sign": {"agree": 2, "disagree": 0}, "on_each_pair's_order": {"agree": 0, "disagree": 0, "too_close_to_tell": 1}, "mean_difference": 138.0, "mean_absolute_difference_as_percent_of_the_mean_size": 42.6, "mean_absolute_difference_in_changes_between_members_as_percent_of_their_mean_size": null}}}, {"quantity": "the width of the film's window of self-limited growth up to 400 °C, in K (25 for each temperature in it)", "methods_and_checks": ["Our own mean-field simulations of thermal ALD on one face of the film, every 25 °C from 50 to 650 °C, with rate constants from plane-wave DFT: rev-vdW-DF2's structures and vibrations, and each functional's single points. Doses are 10 Pa of the precursor for 2 s and 100 Pa of each co-reactant for 10 s. optB88-vdW is close kin to rev-vdW-DF2, and RPBE has no dispersion, which can give a molecule a false barrier to landing. The model has only the film's own surface and buries free carbon only where a quantity says so, so it can miss the decomposition that ends a real window. It assumes that by-products never return, so that an uphill cycle can run, that a dose of Si or B limits itself, and that just one layer of a compound film can react in a cycle, and mixes freely. It also assumes that H and a co-reactant's own species don't crowd the precursor's, though in DFT's layers they do. Many windows rest on that, so a note gives rev-vdW-DF2's value with shared crowding where it differs. Each cycle has its own list of steps, whose choice can change a carbon-bearing precursor's growth hundreds of times, and decide whether there is any. A full layer can jam, since a step's products need their whole size in it, which can give a false lack of growth. Growth can be very sensitive to those sizes: making one residue 7% smaller cut one cycle's a hundredfold, and giving fragments that differ only in H their own sizes, in place of one, moved some onsets by over 200 K, in several functionals alike. Growth counts as the film's where it's near its composition, the precursor doesn't go on depositing with its residues, and no one foreign solid stays favoured, with over one atom a nm² of its foreign elements on the face, through all the doses (in unlimited growth, the precursor's) of the last cycle, or of most of the last ones where they swing. One usually is after some dose, so a real film may be impure. Growth doesn't count as self-limited where a longer dose of the precursor, or of a co-reactant with Al or Zn, was found to raise the deposit steeply, to several layers. All four functionals put every checked deposition from a halide, a carbonyl or RuO4 too far uphill, by about half of its enthalpy's mean size, so a lack of growth, or etching, may be false even where they agree. This model missed our pass mark against published processes (70% of each outcome right, and temperatures within 50 K, better than guessing their median and 75% in order). So did an earlier version, whose cases guided its changes. It ran at its own doses, on flat faces, and is fitted to no case, but wasn't built blind to any. Growth counted, self-limited or not, at any temperature that the paper tried, unless one foreign solid stayed favoured. The figures are rev-vdW-DF2's. Its new cases are too few for a pass. Of 6 processes that grew the metal, it grew it in 3, but all of those are just old cases with one more dose. In 6 that grew an oxide or a nitride, it grew no metal, but nothing else either. For 7 precursors, its temperatures of decomposition were a mean 219 K from the published ones (42% of the absolute temperature; +162 K with its sign), or 120 K (23%; +40 K) if their carbon can become graphite, against 85 K for guessing their median. Many of the published ones are only upper bounds, and one is disputed. On the old cases, which are no test of the changes, it grew the metal in 19 of the 24 that did (RPBE in 4, and rev-vdW-DF2 in 2 if every adsorbate crowds every other), and wrongly in 3 of the 11 that didn't. It was off by 78 K (16%; +58 K) in 18 lowest reported temperatures of growth, against 47 K for guessing, and by 267 K (50%; +255 K) in 8 of decomposition, or 126 K (24%; +37 K) with graphite, against 86 K. Temperatures outside 50 to 650 °C count as those ends, and without graphite 9 of the 15 precursors didn't decompose below 650 °C. Most of the processes that grew the metal burn the ligands of Ru, Rh or Ir, and none confirms the model's growth from a chloride, or of a silicide or an aluminide. The model also missed our pass mark on published processes for Co, Cu, Ni, Pt, W and four nitrides, with no silicide or aluminide among them. They were listed beforehand, but the model was then changed after runs on closely related cycles, and a few weren't calculated. In rev-vdW-DF2 it grew the metal in 13 of 15 that did (7 if every adsorbate crowds every other, and 4 in RPBE), though two of those were only a Cu precursor's own decomposition. The count stayed at 13 until more of nitrogen's steps were added, which made it 14, but that came after these results had been seen, so the gain is no test. It grew the metal in just 2 of 12 more that had been set aside as poorer tests. It grew a conducting nitride in 2 of 10 that did, and only from 450 °C. Of 28 that gave an oxide, another nitride or nothing, it wrongly grew the conductor in 11 (4 with that crowding), and nothing in 14. With O₂ or O₃ as the only co-reactant, all 12 processes of Co, Cu, Ni and W really gave oxides, but it gave the metal in 7. It was off by a mean 122 K (23% of the absolute temperature; +89 K with its sign) in 11 lowest reported temperatures of growth, most of all on the nitrides, against 79 K for guessing their median. In 11 temperatures of decomposition, many only bounds and none on Cu or Ni, it was off by 264 K (51%; +264 K), or 135 K (26%; +84 K) with graphite, against 66 K. Those figures count as 650 °C the 2 that didn't grow below that, and the 7 that didn't decompose (1 with graphite)."], "members": [{"member": "NiSi(010)", "note": "With shared crowding, 25 K. Any metal from the precursor by itself grows at this compound face's rates, though it would soon cover the face, so such growth may be false. The precursor's carbon has no sink in the model's main runs, so any that stays shuts the face, and limits the growth by assumption. A lack of deposition by the precursor alone, or a window's upper end, is therefore no sign that it's stable. In the other limit, if its carbon can also become graphite with no barrier, which may be too easy, the precursor alone first goes on depositing at 50 °C in rev-vdW-DF2. Only bare C atoms and chains become graphite, so any other fragments can jam the face, and delay that by over 100 K. In rev-vdW-DF2 at 50 to 175 °C a dose converts or removes nearly all of the main solid in the one layer within reach, so with a deeper reach it might go on. Near or below the simulated amounts of Ni* and O*, DFT's layers rebuild the face or react, so their saturation is unsure, and a real face may go on reacting.", "rev-vdW-DF2": 0.0, "r²SCAN+rVV10": 0.0, "optB88-vdW": 0.0, "RPBE": 0.0}, {"member": "NiSi(111)", "note": "Any metal from the precursor by itself grows at this compound face's rates, though it would soon cover the face, so such growth may be false. The precursor's carbon has no sink in the model's main runs, so any that stays shuts the face, and limits the growth by assumption. A lack of deposition by the precursor alone, or a window's upper end, is therefore no sign that it's stable. In the other limit, if its carbon can also become graphite with no barrier, which may be too easy, the precursor alone first goes on depositing at 250 °C in rev-vdW-DF2. Only bare C atoms and chains become graphite, so any other fragments can jam the face, and delay that by over 100 K. Growth counts as self-limited at 250 °C in rev-vdW-DF2, but may not be saturated, since at up to 100 K less the deposit rises steeply with a longer dose. In rev-vdW-DF2 at 275 to 400 °C a dose converts or removes nearly all of the main solid in the one layer within reach, so with a deeper reach it might go on.", "rev-vdW-DF2": 0.0, "r²SCAN+rVV10": 0.0, "optB88-vdW": 0.0, "RPBE": 0.0}, {"member": "NiSi₂(111)", "note": "With shared crowding, 0 K. Any metal from the precursor by itself grows at this compound face's rates, though it would soon cover the face, so such growth may be false. At 225 °C in rev-vdW-DF2 the deposit rises in step with the precursor's dose, though the precursor alone deposits almost nothing. That run has only the shared steps, and may crowd the precursor's own O, N or Si differently, so either result may be false. The precursor's carbon has no sink in the model's main runs, so any that stays shuts the face, and limits the growth by assumption. A lack of deposition by the precursor alone, or a window's upper end, is therefore no sign that it's stable. In the other limit, if its carbon can also become graphite with no barrier, which may be too easy, the precursor alone first goes on depositing at 275 °C in rev-vdW-DF2. Only bare C atoms and chains become graphite, so any other fragments can jam the face, and delay that by over 100 K.", "rev-vdW-DF2": 25.0, "r²SCAN+rVV10": 25.0, "optB88-vdW": 50.0, "RPBE": 0.0}, {"member": "δ-Ni₂Si(100)", "note": "Any metal from the precursor by itself grows at this compound face's rates, though it would soon cover the face, so such growth may be false. The precursor's carbon has no sink in the model's main runs, so any that stays shuts the face, and limits the growth by assumption. A lack of deposition by the precursor alone, or a window's upper end, is therefore no sign that it's stable. In the other limit, if its carbon can also become graphite with no barrier, which may be too easy, the precursor alone first goes on depositing at 50 °C in rev-vdW-DF2. Only bare C atoms and chains become graphite, so any other fragments can jam the face, and delay that by over 100 K. Near or below the simulated amounts of Si*, DFT's layers rebuild the face or react, so their saturation is unsure, and a real face may go on reacting.", "rev-vdW-DF2": 0.0, "r²SCAN+rVV10": 0.0, "optB88-vdW": 0.0, "RPBE": 0.0}], "agreement": {"margin": 25.0, "all methods but RPBE": {"on_each_member's_sign": {"agree": 0, "disagree": 0, "too_close_to_tell": 4}, "on_each_pair's_order": {"agree": 0, "disagree": 0, "too_close_to_tell": 6}}, "all methods": {"on_each_member's_sign": {"agree": 0, "disagree": 0, "too_close_to_tell": 4}, "on_each_pair's_order": {"agree": 0, "disagree": 0, "too_close_to_tell": 6}}, "r²SCAN+rVV10 against rev-vdW-DF2": {"on_each_member's_sign": {"agree": 0, "disagree": 0, "too_close_to_tell": 4}, "on_each_pair's_order": {"agree": 0, "disagree": 0, "too_close_to_tell": 6}, "mean_difference": 0.0, "mean_absolute_difference_as_percent_of_the_mean_size": null, "mean_absolute_difference_in_changes_between_members_as_percent_of_their_mean_size": null}, "optB88-vdW against rev-vdW-DF2": {"on_each_member's_sign": {"agree": 0, "disagree": 0, "too_close_to_tell": 4}, "on_each_pair's_order": {"agree": 0, "disagree": 0, "too_close_to_tell": 6}, "mean_difference": 6.25, "mean_absolute_difference_as_percent_of_the_mean_size": null, "mean_absolute_difference_in_changes_between_members_as_percent_of_their_mean_size": null}, "RPBE against rev-vdW-DF2": {"on_each_member's_sign": {"agree": 0, "disagree": 0, "too_close_to_tell": 4}, "on_each_pair's_order": {"agree": 0, "disagree": 0, "too_close_to_tell": 6}, "mean_difference": -6.25, "mean_absolute_difference_as_percent_of_the_mean_size": null, "mean_absolute_difference_in_changes_between_members_as_percent_of_their_mean_size": null}}}]}